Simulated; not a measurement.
{"series": "Adsorption of GeH4 on NHx-ended nitrides", "what_changes": "the nitride", "about": "These values are gathered from the members' own records, and the series may have further members that aren't given here. A pair of members is compared in the methods that have both. The methods disagree on it if two put it in opposite orders, each by more than any stated margin, and it's otherwise too close to tell if one is within that margin. Signs are counted likewise. A percentage is null where the mean size is within the margin. Agreement between methods doesn't show that they're right.", "quantities": [{"quantity": "adsorption energy, in eV", "methods_and_checks": ["Plane-wave PAW DFT, with one adsorbate in a periodic slab's cell. A learned potential proposed the poses, r²SCAN+rVV10 relaxed the best, and the other functionals took its lowest structure, which they relaxed again on metals and left as it was elsewhere, so another form may be lower in them. Each value is for the lowest structure found in which the adsorbate stays whole, counted from the clean slab and the free adsorbate, and is negative for binding. A member that reacted in every start, or in effect in its lowest structure, is missing. Reactions weren't searched for and no barrier was calculated, so a member with no remark on a lower product may be only metastable too. Members can also differ in their cell, as each one's coverage shows, and unlike surfaces in their slab's thickness and in how fully they're ended."], "members": [{"member": "AlN(0001), with NH₂ on three in four of the top Al atoms and NH₃ on the rest", "note": "1.0 per nm²; no bond to the surface; its class is unchecked against measurements", "r²SCAN+rVV10": -0.22, "rev-vdW-DF2": -0.19, "RPBE-D3": -0.23, "HSE06-D3": -0.27, "ωB97M-V": -0.25}, {"member": "β-Si₃N₄(0001) with 6.0 NH₂ and 6.0 NH per nm²", "note": "0.7 per nm²; no bond to the surface; its class is unchecked against measurements", "r²SCAN+rVV10": -0.23, "rev-vdW-DF2": -0.18, "RPBE-D3": -0.23, "HSE06-D3": -0.29, "ωB97M-V": -0.26}, {"member": "TiN(111), with a full layer of NH in the places of the next N", "note": "1.1 per nm²; no bond to the surface; its class is unchecked against measurements", "r²SCAN+rVV10": -0.22, "rev-vdW-DF2": -0.2, "vdW-DF2": -0.22}, {"member": "GaN(0001), with NH₂ on three in four of the top Ga atoms and NH₃ on the rest", "note": "1.0 per nm²; no bond to the surface; its class is unchecked against measurements", "r²SCAN+rVV10": -0.22, "rev-vdW-DF2": -0.18, "RPBE-D3": -0.21, "HSE06-D3": -0.26, "ωB97M-V": -0.24}], "agreement": {"margin": 0.05, "all methods": {"on_each_member's_sign": {"agree": 4, "disagree": 0}, "on_each_pair's_order": {"agree": 0, "disagree": 0, "too_close_to_tell": 6}}, "rev-vdW-DF2 against r²SCAN+rVV10": {"on_each_member's_sign": {"agree": 4, "disagree": 0}, "on_each_pair's_order": {"agree": 0, "disagree": 0, "too_close_to_tell": 6}, "mean_difference": 0.035, "mean_absolute_difference_as_percent_of_the_mean_size": 15.7, "mean_absolute_difference_in_changes_between_members_as_percent_of_their_mean_size": null}, "RPBE-D3 against r²SCAN+rVV10": {"on_each_member's_sign": {"agree": 3, "disagree": 0}, "on_each_pair's_order": {"agree": 0, "disagree": 0, "too_close_to_tell": 3}, "mean_difference": 0.0, "mean_absolute_difference_as_percent_of_the_mean_size": 3.0, "mean_absolute_difference_in_changes_between_members_as_percent_of_their_mean_size": null}, "HSE06-D3 against r²SCAN+rVV10": {"on_each_member's_sign": {"agree": 3, "disagree": 0}, "on_each_pair's_order": {"agree": 0, "disagree": 0, "too_close_to_tell": 3}, "mean_difference": -0.05, "mean_absolute_difference_as_percent_of_the_mean_size": 22.4, "mean_absolute_difference_in_changes_between_members_as_percent_of_their_mean_size": null}, "ωB97M-V against r²SCAN+rVV10": {"on_each_member's_sign": {"agree": 3, "disagree": 0}, "on_each_pair's_order": {"agree": 0, "disagree": 0, "too_close_to_tell": 3}, "mean_difference": -0.0267, "mean_absolute_difference_as_percent_of_the_mean_size": 11.9, "mean_absolute_difference_in_changes_between_members_as_percent_of_their_mean_size": null}}}]}